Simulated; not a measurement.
{"formula": "SrAu4Al8Si", "space_group": "I4/mmm", "property": "orbital make-up of the electronic states", "method": {"name": "r²SCAN, with Löwdin's projections of the states", "program": "our DFT code", "known_error": "In our tests on 61 crystals, our DFT code and VASP agreed within 0.05 eV on a centre and 1 point on a share nine times in ten, but another choice of orbitals often changes a share by 10 to 60% of itself, and typically moves a centre by 0.1 eV, or by 0.3 for an early metal's d and 0.7 for a metal's p."}, "notes": ["Our DFT code projects the states on free atoms' orbitals, made orthogonal by Löwdin's method, and our own script averages over energy, so counts and shares are approximate.", "A shell's centre is the mean energy of the middle 80% of its filled states, over all its element's atoms, and its marks are the means around their 10% and 90% points. Its count includes its share of the bonds, so a formally empty shell has one too.", "Energies are from the Fermi level, and states are counted down to −12 eV, or −17 for Al 3p and Si 3p. A shell may have gaps between its marks, so its centre is a mean and needn't be a level. Weight in a distant band can pull a mark far out, and the centre too.", "Densities of states are of both spins, and are converged to about 5%, except beside narrow peaks and in dips. Those at the Fermi level are averaged over about 0.1 eV, so beside a steep edge they take in its tail.", "The rest of the states lies in shells that aren't named, such as most elements' outer s, or in no orbital, as between the atoms. Most metals' empty p shells aren't projected on, so their neighbours' counts and shares take in part of that weight.", "The empty d shell of Sr is projected on for the shares, and not for the counts.", "The d shell of Sr is wide enough to take in part of the neighbours' states, so its weight at the Fermi level can be too high.", "These states are calculated without spin–orbit coupling, which would split Au 5d."], "structure": {"cell": {"a": 6.052, "c": 28.787}, "sites": [["Sr", "4d", 0, 0.5, 0.25], ["Au", "2a", 0, 0, 0], ["Au", "2b", 0, 0, 0.5], ["Au", "4e", 0, 0, 0.206], ["Au", "8g", 0, 0.5, 0.1035], ["Al", "16m", 0.2496, 0.2496, 0.1544], ["Al", "16m", 0.2493, 0.2493, 0.4482], ["Si", "4e", 0, 0, 0.2942]], "relaxed_in": "r²SCAN", "starting_structure": "a guess, made by putting other elements into another crystal's structure, and relaxing or resizing it with learned potentials"}, "values": {"filled_shells": {"Au 5d": {"electrons_per_atom": 9.5, "centre_eV": -6.18, "lower_mark_eV": -7.2, "upper_mark_eV": -4.8}, "Al 3p": {"electrons_per_atom": 2.2, "centre_eV": -3.82, "lower_mark_eV": -8.3, "upper_mark_eV": -0.7}, "Si 3p": {"electrons_per_atom": 3.4, "centre_eV": -3.14, "lower_mark_eV": -6.5, "upper_mark_eV": -0.9}}, "states_at_the_fermi_level_per_eV_per_atom": 0.22, "mean_states_per_eV_per_atom_in_ranges_from_the_fermi_level": {"−1.5 to 0 eV": 0.34, "−0.3 to 0 eV": 0.26, "0 to 0.3 eV": 0.21, "0 to 1.5 eV": 0.18}, "shares_at_the_fermi_level_percent": {"Al 3p": 59, "Sr 4d": 8, "Si 3p": 7, "Au 5d": 5, "the rest": 21}, "states_at_the_fermi_level_per_eV_per_atom_of_its_element": {"Sr 4d": 0.26, "Au 5d": 0.04, "Al 3p": 0.23, "Si 3p": 0.2}}, "ground_state": {"method": "r²SCAN", "program": "our DFT code", "energy_above_hull_meV_per_atom": 0, "magnetic_order": "none"}, "notes_on_the_results": {"notes": ["Within 1.5 eV of the Fermi level the density of states, per eV and atom and averaged over about 0.1 eV, is highest (0.40) at −1.45 eV. Within 1.5 eV of the Fermi level it is lowest (0.11) at +1.40 eV."]}, "run_times": {"this_property": ["Our DFT code, r²SCAN single point with density of states, 2 runs (28 atoms, 6×6×6 k-mesh, 11×11×11 k-mesh for the density of states): 52 to 54 s each on 16 vCPUs (AMD EPYC).", "Of these, the runs added for the analysis of the shells (methods run: r²SCAN) used 14 vCPU-minutes.", "Of these, the runs added for the analysis of the Fermi level (methods run: r²SCAN) used 14 vCPU-minutes.", "A calculation may also rest on runs that weren't added for it."]}}